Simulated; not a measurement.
{"material": "R-3 BaSnF₆(11-20) on P-3m1 Bi₄GeTe₇(0001)", "family": "junctions of semiconductors and insulators", "design": {"substrate": "Bi4GeTe7", "film": "BaSnF6", "fit": 1}, "method": "Our DFT code. r²SCAN+rVV10 with PAW at 480 eV and a dipole correction, on two stoichiometric slabs that meet at one interface, in vacuum. A metal's slab is about 12 Å thick, and another's about 18 to 22 Å, or less in the densest crystals. The learned potential PET-MAD, with D3, thins the strained film, relaxes each slab's far face, and searches the placings of a few stored endings. It moves a magnetic metal, and some other magnets, only as a whole, and those thin as a usual metal does. For up to three pairs of endings, DFT then relaxes up to 6 Å on each side of the interface, with the rest of the film rigid, and the same atoms of each slab alone. The values are those of the pair with the highest work of separation less the cost of its two cuts, which is the potential's less what the bare slabs gain in DFT. Band edges are the unstrained bulk crystals' in HSE06, plus spin–orbit shifts from r²SCAN in VASP where an element is as heavy as Cu (in a magnet, only with Se, Br, Te or I). They are lined up by the atoms' potentials in each slab's middle, and followed to the interface along any field there. Where a metal's carriers enter r²SCAN's own bands, they are read just behind the relaxed atoms. The crystals were relaxed once beforehand in VASP's r²SCAN+rVV10, and PET-MAD ranked their faces.", "check_against_measurements": {"summary": "The valence offsets were compared with published measurements on 103 pairs, whatever face was measured, and the conduction offsets on 40, many of them derived from measured gaps. They were 0.91 and 0.93 eV off (root mean square). Half of the valence offsets were within 0.38 eV, but 19 missed by over 1 eV, and the worst by 3.9 eV. Sorted afterwards, those with a face that is said to be made neutral by a partly filled plane, or with a warning of a field, did no better than predicting no change, and those with a gap of over 6 eV were about 1.2 eV off. The work and the dipole are unchecked. About a fifth of the library was added after this comparison: most of its magnets, ordered alloys and semimetals, every crystal of over 24 atoms, and those with Pr, Nd or a noble gas.", "properties": {"valence offset": {"bar": "missed, with a mean error in a change of 0.92 eV, against a bar of 0.35 and 1.76 for predicting no change", "least_change_taken_as_resolved": "0.95 eV"}, "conduction offset": {"bar": "missed, with a mean error in a change of 0.70 eV, against a bar of 0.35 and 1.42 for predicting no change", "least_change_taken_as_resolved": "0.95 eV"}}}, "no_result": "The band edges of bulk Bi₄GeTe₇ couldn't be calculated, so no DFT was run on the interface. The electrons did not reach self-consistency.", "run_times": ["r²SCAN+rVV10 potentials and edges of a bulk crystal in our DFT code, 2 runs (8 to 12 atoms): 6 to 7 s each on 16 vCPUs (AMD EPYC).", "HSE06 band edges of a bulk crystal in our DFT code, 2 runs (8 to 12 atoms): 8 to 29 s each on 16 vCPUs (AMD EPYC).", "structure search with the learned potential PET-MAD and D3 (192 atoms): 625 s on 16 vCPUs (AMD EPYC)."]}